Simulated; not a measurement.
{"series": "The size of As on a site of In in crystals with a gap, at the charge +2", "what_changes": "the host", "about": "These values are gathered from the members' own records, and the series may have further members that aren't given here. A pair of members is compared in the methods that have both. The methods disagree on it if two put it in opposite orders, each by more than any stated margin, and it's otherwise too close to tell if one is within that margin. Signs are counted likewise. A percentage is null where the mean size is within the margin. Agreement between methods doesn't show that they're right.", "quantities": [{"quantity": "the relaxation volume with the Fermi level tied to the conduction band's edge, in Å³", "methods_and_checks": ["Plane-wave PAW DFT, from supercells' stresses, with each method on its own lattice. Against measurements, and as a share of their mean size, HSE06 missed the volumes of 12 dopants in Si, Ge, GaAs and diamond by 20% on average, the pressure shifts of 16 levels in Si, Ge, GaAs and InP by 19%, and the traceless dipoles of 6 defects in Si and diamond by 26%, with every clear sign right. Most of those levels' shifts are largely the band's own. No other host was checked, and so no oxide or nitride."], "members": [{"member": "In0.5Ga0.5As ordered in (001) planes", "HSE06": 30.9, "DD-r²SCAN": 29.8, "r²SCAN": 29.2}, {"member": "bixbyite In2O3", "HSE06": 3.0, "DD-r²SCAN": 2.3, "r²SCAN": 2.4}, {"member": "zinc-blende InP", "HSE06": 23.4, "DD-r²SCAN": 23.2, "r²SCAN": 23.1}], "agreement": {"margin": 0.7, "all methods": {"on_each_member's_sign": {"agree": 3, "disagree": 0}, "on_each_pair's_order": {"agree": 3, "disagree": 0}}, "DD-r²SCAN against HSE06": {"on_each_member's_sign": {"agree": 3, "disagree": 0}, "on_each_pair's_order": {"agree": 3, "disagree": 0}, "mean_difference": -0.667, "mean_absolute_difference_as_percent_of_the_mean_size": 3.5, "mean_absolute_difference_in_changes_between_members_as_percent_of_their_mean_size": 3.2}, "r²SCAN against HSE06": {"on_each_member's_sign": {"agree": 3, "disagree": 0}, "on_each_pair's_order": {"agree": 3, "disagree": 0}, "mean_difference": -0.867, "mean_absolute_difference_as_percent_of_the_mean_size": 4.5, "mean_absolute_difference_in_changes_between_members_as_percent_of_their_mean_size": 5.0}}}]}